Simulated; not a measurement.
{"property": "how strain changes a point defect's energies", "host": "wurtzite ZnO", "formula": "ZnO", "defect": "Mn on a site of Zn", "symbol": "Mn_Zn", "method": "Plane-wave PAW DFT, in a supercell of 300 sites with one k-point at Γ, Gaussian smearing of 0.01 eV and no symmetry, at 0 K and without vibrations, dispersion or spin–orbit coupling. Each charge starts from its own lowest site, structure and spin, which a search of many sites, rebonded shapes and random moves had found in r²SCAN and HSE06, without strain. HSE06 relaxed the atoms to 0.005 eV/Å without strain, and to 0.01 at each strain of the series. DD-r²SCAN and r²SCAN each moved the atoms again, without strain. Each method has its own lattice and elastic constants, and its cutoff's middle is 510 eV in HSE06, 570 eV in DD-r²SCAN and 570 eV in r²SCAN. DD-r²SCAN is a dielectric-dependent global hybrid on r²SCAN, whose 23.1% of exact exchange is the inverse of r²SCAN's optical permittivity. Each relaxed cell was searched for lower electronic states, with an open shell's net spin held. A strained one starts from the unstrained structure and magnetic order, so another form may come lower under strain. Dipoles come from the stress less the perfect supercell's, averaged over the defect's own symmetry. Charged formation energies have Kumagai and Oba's correction, with r²SCAN's static permittivity and its slope in the strain. Their dipoles take the band edge's own slope, in place of the program's estimated offset.", "known_error": "Against measurements, and as a share of their mean size, HSE06 missed the volumes of 12 dopants in Si, Ge, GaAs and diamond by 20% on average, the pressure shifts of 16 levels in Si, Ge, GaAs and InP by 19%, and the traceless dipoles of 6 defects in Si and diamond by 26%, with every clear sign right. Most of those levels' shifts are largely the band's own. No other host was checked, and so no oxide or nitride.", "definitions": "Strain and stress are positive in tension. The conventional cell's a lies along x and its b in the plane of x and y, and tensors are listed as xx, yy, zz, yz, xz and xy. The elastic dipole is minus the formation energy's slope in the strain, with the atoms' chemical potentials fixed. The relaxation volume is that energy's slope in the pressure, where 1 Å³ is 6.24 meV/GPa. It's the crystal's change of volume at a fixed number of sites. An atom's listed neighbours are only its nearest, and may leave out bonds that are over about a tenth longer. A charged defect's values depend on where its electrons go, and have the Fermi level tied to the valence band's top unless they name the conduction band. Where a strain splits either edge, dipoles and slopes take its mean, while the series takes the highest valence state and the lowest conduction one. Under biaxial strain the crystal is a film on the named plane with a free face, and under uniaxial stress a bar along the named direction with free sides, both by linear elasticity. Slopes are for the printed orientation under each equivalent plane or direction. The series takes at each sign the one that lowers the energy most, as if the defect could turn. Each charge is oriented and turned by itself, so the difference of two charges' printed slopes needn't be a level's. The values hold only for the printed form and its copies under the host's symmetry. Any form on an unlike site or along an unlike bond (basal instead of along c, or the reverse) wasn't strained, though it can lie close in energy and have slopes of the other sign.", "notes": [], "host_crystal": {"space_group": "P6_3mc", "a_b_c_Å": {"HSE06": [3.249, 3.249, 5.221], "DD-r²SCAN": [3.226, 3.226, 5.176], "r²SCAN": [3.236, 3.236, 5.211]}, "volume_per_atom_Å3": {"HSE06": 11.94, "DD-r²SCAN": 11.66, "r²SCAN": 11.81}, "bulk_modulus_GPa": {"HSE06": 145, "DD-r²SCAN": 158, "r²SCAN": 150}, "elastic_constants_in_HSE06_GPa": {"C11": 213, "C12": 121, "C13": 105, "C33": 219, "C44": 43, "C66": 46}, "band_gap_eV": {"HSE06": 2.52, "DD-r²SCAN": 3.41, "r²SCAN": 1.26}, "gap_under_pressure_meV_per_GPa": {"HSE06": 16.1, "DD-r²SCAN": 15.4, "r²SCAN": 10.3}, "dipole_to_add_per_unit_charge_for_the_conduction_band_in_HSE06_eV": [1.6, 1.6, 3.6, 0.0, 0.0, 0.0]}, "states": [{"charge": 2, "net_spin_μB": 3, "structure_in_HSE06": {"point_group_within_0.04_Å": "m", "in_words": "One Mn has 4 O at 1.76 to 1.82 Å, and lies on a site of Zn, which in the perfect crystal has 4 neighbours at a mean 1.98 Å. The largest moments, in μB, are 2.75 on Mn.", "nearest_atoms_Å": ["Mn 0.00 0.00 0.00", "O 0.00 -1.69 -0.52", "O 0.00 -0.01 1.76", "O 1.57 0.77 -0.51", "O -1.57 0.78 -0.51"]}, "Bader_charges_and_volumes_in_HSE06": "Mn +1.94 e and 8.3 Å³; the perfect host's O -1.31 e and 13.4 Å³; the perfect host's Zn +1.31 e and 10.4 Å³", "elastic_dipole_eV": {"HSE06": [8.6, 4.8, 2.3, 0.1, 0.0, 0.0], "DD-r²SCAN": [8.9, 4.9, 2.2, 0.0, 0.0, 0.0], "r²SCAN": [8.5, 4.8, 2.7, 0.1, 0.0, 0.0]}, "relaxation_volume_Å3": {"HSE06": 5.7, "DD-r²SCAN": 5.3, "r²SCAN": 5.6}, "relaxation_volume_with_the_Fermi_level_at_the_conduction_band_Å3": {"HSE06": 10.9, "DD-r²SCAN": 10.2, "r²SCAN": 8.9}, "slopes_of_the_formation_energy": {"meV_per_%_of_biaxial_strain": {"(0 0 1)": {"HSE06": -111, "DD-r²SCAN": -114, "r²SCAN": -105}}, "meV_per_%_of_strain_under_uniaxial_stress": {"[1 0 0]": {"HSE06": -59, "DD-r²SCAN": -60, "r²SCAN": -54}, "[1 1 0], [0 1 0]": {"HSE06": -18, "DD-r²SCAN": -17, "r²SCAN": -14}}}}, {"charge": 1, "net_spin_μB": 4, "structure_in_HSE06": {"point_group_within_0.04_Å": "m", "in_words": "One Mn has 4 O at 1.86 to 1.97 Å, and lies on a site of Zn, which in the perfect crystal has 4 neighbours at a mean 1.98 Å. The largest moments, in μB, are 3.63 on Mn and 0.10 on O.", "nearest_atoms_Å": ["Mn 0.00 0.00 0.00", "O 0.00 0.04 1.85", "O 1.62 0.81 -0.54", "O -1.62 0.81 -0.54", "O 0.00 -1.86 -0.65"]}, "Bader_charges_and_volumes_in_HSE06": "Mn +1.79 e and 9.5 Å³", "elastic_dipole_eV": {"HSE06": [4.5, 1.4, 0.0, 1.4, 0.0, 0.0], "DD-r²SCAN": [4.0, 4.0, -0.1, 0.0, 0.0, 0.0], "r²SCAN": [4.7, 0.6, 1.3, 1.6, 0.0, 0.0]}, "relaxation_volume_Å3": {"HSE06": 2.1, "DD-r²SCAN": 2.5, "r²SCAN": 2.3}, "relaxation_volume_with_the_Fermi_level_at_the_conduction_band_Å3": {"HSE06": 4.7, "DD-r²SCAN": 5.0, "r²SCAN": 4.0}, "slopes_of_the_formation_energy": {"meV_per_%_of_biaxial_strain": {"(0 0 1)": {"HSE06": -59, "DD-r²SCAN": -81, "r²SCAN": -40}}, "meV_per_%_of_strain_under_uniaxial_stress": {"[1 0 0]": {"HSE06": -39, "DD-r²SCAN": -22, "r²SCAN": -41}, "[1 1 0], [0 1 0]": {"HSE06": -6, "DD-r²SCAN": -22, "r²SCAN": 5}}}}, {"charge": 0, "net_spin_μB": 5, "structure_in_HSE06": {"point_group_within_0.04_Å": "3m", "in_words": "One Mn has 4 O at 2.04 to 2.05 Å, and lies on a site of Zn, which in the perfect crystal has 4 neighbours at a mean 1.98 Å. The largest moments, in μB, are 4.54 on Mn.", "nearest_atoms_Å": ["Mn 0.00 0.00 0.00", "O 0.00 -1.94 -0.64", "O 1.68 0.97 -0.64", "O -1.68 0.97 -0.64", "O 0.00 0.00 2.05"]}, "Bader_charges_and_volumes_in_HSE06": "Mn +1.46 e and 11.5 Å³", "elastic_dipole_eV": {"HSE06": [2.6, 2.6, 2.4, 0.0, 0.0, 0.0], "DD-r²SCAN": [3.1, 3.1, 2.9, 0.0, 0.0, 0.0], "r²SCAN": [2.5, 2.5, 2.5, 0.0, 0.0, 0.0]}, "relaxation_volume_Å3": {"HSE06": 2.8, "DD-r²SCAN": 3.1, "r²SCAN": 2.7}, "slopes_of_the_formation_energy": {"meV_per_%_of_biaxial_strain": {"(0 0 1)": {"HSE06": -30, "DD-r²SCAN": -33, "r²SCAN": -26}}, "meV_per_%_of_strain_under_uniaxial_stress": {"[1 0 0], [1 1 0], [0 1 0]": {"HSE06": -8, "DD-r²SCAN": -9, "r²SCAN": -7}}}}], "levels": [{"transition": "(+2/+1)", "notes": ["In r²SCAN it lies outside the gap."], "above_the_valence_band_eV": {"HSE06": 0.19, "DD-r²SCAN": 0.37, "r²SCAN": -0.18}, "growth_of_its_distance_from_the_valence_band_meV_per_GPa": {"HSE06": -22, "DD-r²SCAN": -17, "r²SCAN": -21}, "growth_of_its_distance_from_the_conduction_band_meV_per_GPa": {"HSE06": 39, "DD-r²SCAN": 33, "r²SCAN": 31}}, {"transition": "(+1/0)", "above_the_valence_band_eV": {"HSE06": 1.1, "DD-r²SCAN": 1.38, "r²SCAN": 0.58}, "growth_of_its_distance_from_the_valence_band_meV_per_GPa": {"HSE06": 5, "DD-r²SCAN": 3, "r²SCAN": 2}, "growth_of_its_distance_from_the_conduction_band_meV_per_GPa": {"HSE06": 12, "DD-r²SCAN": 12, "r²SCAN": 8}}], "agreement_of_the_methods": "Each of the defect's volumes and slopes has 3 methods. Of the 17 that aren't close to zero, they differ on the sign of 1 (the uniaxial slope for the charge +1 on [1 1 0]), and their range is a median 20% of the largest size. They agree on the order of the charges' volumes.", "series_in_HSE06": {"hydrostatic_pressure": {"volume_change_%": [-1.5, 0.0, 1.5], "pressure_GPa": [2.25, 0.0, -2.1], "band_gap_eV": [2.559, 2.524, 2.489], "charge_+2": {"change_in_formation_energy_meV": [75, 0, -78], "the_same_at_the_conduction_band_meV": [144, 0, -148], "mean_distance_from_Mn_to_its_4_nearest_O_Å": [1.789, 1.793, 1.797]}, "charge_+1": {"change_in_formation_energy_meV": [28, 0, -29], "the_same_at_the_conduction_band_meV": [63, 0, -64], "mean_distance_from_Mn_to_its_4_nearest_O_Å": [1.895, 1.903, 1.911]}, "charge_0": {"change_in_formation_energy_meV": [39, 0, -38], "mean_distance_from_Mn_to_its_4_nearest_O_Å": [2.033, 2.043, 2.053]}, "(+2/+1)_above_the_valence_band_eV": [0.145, 0.192, 0.241], "(+1/0)_above_the_valence_band_eV": [1.113, 1.102, 1.093]}, "biaxial_strain_on_(0 0 1)": {"strain_%": [-2.0, -1.0, 0.0, 1.0, 2.0], "stress_GPa": [-4.88, -2.39, 0.0, 2.27, 4.43], "volume_change_per_unit_strain": 1.04, "band_gap_eV": [2.508, 2.519, 2.524, 2.523, 2.516], "rise_of_the_valence_top_beyond_its_mean_slope_meV": [2, 1, 0, 1, 3], "charge_+2": {"change_in_formation_energy_meV": [211, 109, 0, -116, -240], "the_same_at_the_conduction_band_meV": [179, 99, 0, -118, -257], "mean_distance_from_Mn_to_its_4_nearest_O_Å": [1.787, 1.79, 1.793, 1.797, 1.801]}, "charge_+1": {"change_in_formation_energy_meV": [64, 40, 0, -75, -158], "the_same_at_the_conduction_band_meV": [48, 35, 0, -76, -166], "mean_distance_from_Mn_to_its_4_nearest_O_Å": [1.893, 1.896, 1.903, 1.912, 1.918]}, "charge_0": {"change_in_formation_energy_meV": [52, 28, 0, -31, -65], "mean_distance_from_Mn_to_its_4_nearest_O_Å": [2.029, 2.036, 2.043, 2.051, 2.061]}, "(+2/+1)_above_the_valence_band_eV": [0.045, 0.124, 0.192, 0.233, 0.274], "(+1/0)_above_the_valence_band_eV": [1.09, 1.089, 1.102, 1.146, 1.195]}, "uniaxial_stress_along_[1 0 0]_unless_another_is_named": {"strain_%": [-1.0, 0.0, 1.0], "stress_GPa": [-1.33, 0.0, 1.3], "volume_change_per_unit_strain": 0.29, "band_gap_eV": [2.506, 2.524, 2.507], "rise_of_the_valence_top_beyond_its_mean_slope_meV": [17, 0, 16], "charge_+2": {"direction": ["[1 1 0]", null, "[1 0 0]"], "change_in_formation_energy_meV": [45, 0, -27], "the_same_at_the_conduction_band_meV": [9, 0, -61], "mean_distance_from_Mn_to_its_4_nearest_O_Å": [1.793, 1.793, 1.794]}, "charge_+1": {"direction": ["[1 1 0]", null, "[1 0 0]"], "change_in_formation_energy_meV": [17, 0, -24], "the_same_at_the_conduction_band_meV": [-1, 0, -41], "mean_distance_from_Mn_to_its_4_nearest_O_Å": [1.899, 1.903, 1.904]}, "charge_0": {"change_in_formation_energy_meV": [8, 0, -9], "mean_distance_from_Mn_to_its_4_nearest_O_Å": [2.041, 2.043, 2.046]}, "(+2/+1)_above_the_valence_band_eV": [0.164, 0.192, 0.195], "(+1/0)_above_the_valence_band_eV": [1.092, 1.102, 1.117]}}, "run_times": ["HSE06 relaxation and search for lower states of the perfect supercell, in the DFT code (300 atoms): 42 s on one H200.", "HSE06 relaxation and search for lower states, in the DFT code, 3 runs (300 atoms): 997 to 4,569 s each on 32 vCPUs (AMD EPYC, Intel Xeon).", "HSE06 relaxations and searches for lower states under strain of the perfect supercell, in the DFT code, 4 runs (300 atoms): 83 to 149 s each on one H200.", "HSE06 relaxations and searches for lower states under strain, in the DFT code, 3 runs (300 atoms): 309 to 641 s each on one H100.", "DD-r²SCAN relaxation and search for lower states of the perfect supercell, in the DFT code (300 atoms): 66 s on one H200.", "DD-r²SCAN relaxation and search for lower states, in the DFT code, 3 runs (300 atoms): 68 to 164 s each on one H100.", "r²SCAN relaxation and search for lower states of the perfect supercell, in the DFT code (300 atoms): 86 s on 32 vCPUs (AMD EPYC).", "r²SCAN relaxation and search for lower states, in the DFT code, 3 runs (300 atoms): 212 to 317 s each on 32 vCPUs (AMD EPYC, Intel Xeon)."]}